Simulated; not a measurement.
{"series": "Wet etching by OH⁻, with 6 further water molecules: Si–NHSiH₃, with NH₂ or F on the centre", "what_changes": "the number of F groups on the centre", "about": "These values are gathered from the members' own records, and the series may have further members that aren't given here. A pair of members is compared in the methods that have both. The methods disagree on it if two put it in opposite orders, each by more than any stated margin, and it's otherwise too close to tell if one is within that margin. Signs are counted likewise. A percentage is null where the mean size is within the margin. Agreement between methods doesn't show that they're right.", "quantities": [{"quantity": "the free-energy barrier at 25 °C, in kJ/mol, as the largest rise from the separate reactants, their complex or an intermediate", "methods_and_checks": ["Each cluster is a free molecule, whose name gives the bond that breaks after a dash, or as atoms 1 and 2 of its SMILES, and one step's rate isn't a film's etch rate. The functionals' values are def2-TZVPD single points by PySCF 2.15.1, in SMD water unless another continuum is named, on B3LYP-D4's structures, which a learned potential proposed, and with B3LYP-D4's vibrations. Any CCSD(T) is Psi4 1.11's DLPNO, with MP2's correction to the basis limit and ωB97M-V's solvation. The separate reactants are the cluster alone, and the etchant with its waters, each at 1 mol/L but for water, which is pure. Every method's barrier is along the path whose top is the lowest found by ωB97M-V, though it may start from a minimum beside that path, and every method's highest free energy is on that same path, which needn't be the lowest by the other methods. These calculations missed their check against measurements. ωB97M-V's barriers are 13 kJ/mol (17%) off on average for molecules in water, and order 49 of 53 clearly different pairs rightly, but its differences are about as far off as the measured ones are large. Against films' etch rates it's 27 kJ/mol (30%) off for Si, Ge and their compounds, and 44 (54%) too low for metals' oxides. It orders only 24 of 35 clear pairs of films rightly, and wrongly makes nitride faster than silica in dilute HF, and Ge slower than Si in H₂O₂.", "Water's own path also runs in such a bath, so a barrier above water's doesn't mean that this etchant slows the step."], "members": [{"member": "Si(NH₂)₂F–NHSiH₃", "note": "Associative.", "ωB97M-V": 51.9, "PBE0-D3(BJ)": 52.5, "r²SCAN-D4": 44.7, "LC-ωPBE-D3(BJ)": 61.0, "ωB97M-V in C-PCM": 47.9}, {"member": "SiF₃–NHSiH₃", "note": "Associative.", "ωB97M-V": 63.3, "LC-ωPBE-D3(BJ)": 53.3, "ωB97M-V in C-PCM": 62.4}]}, {"quantity": "the path's highest free energy above the separate reactants at 25 °C, in kJ/mol", "methods_and_checks": ["Each cluster is a free molecule, whose name gives the bond that breaks after a dash, or as atoms 1 and 2 of its SMILES, and one step's rate isn't a film's etch rate. The functionals' values are def2-TZVPD single points by PySCF 2.15.1, in SMD water unless another continuum is named, on B3LYP-D4's structures, which a learned potential proposed, and with B3LYP-D4's vibrations. Any CCSD(T) is Psi4 1.11's DLPNO, with MP2's correction to the basis limit and ωB97M-V's solvation. The separate reactants are the cluster alone, and the etchant with its waters, each at 1 mol/L but for water, which is pure. Every method's barrier is along the path whose top is the lowest found by ωB97M-V, though it may start from a minimum beside that path, and every method's highest free energy is on that same path, which needn't be the lowest by the other methods. These calculations missed their check against measurements. ωB97M-V's barriers are 13 kJ/mol (17%) off on average for molecules in water, and order 49 of 53 clearly different pairs rightly, but its differences are about as far off as the measured ones are large. Against films' etch rates it's 27 kJ/mol (30%) off for Si, Ge and their compounds, and 44 (54%) too low for metals' oxides. It orders only 24 of 35 clear pairs of films rightly, and wrongly makes nitride faster than silica in dilute HF, and Ge slower than Si in H₂O₂.", "Water's own path also runs in such a bath, so a barrier above water's doesn't mean that this etchant slows the step."], "members": [{"member": "Si(NH₂)₂F–NHSiH₃", "ωB97M-V": 51.9, "PBE0-D3(BJ)": 52.5, "r²SCAN-D4": 44.7, "LC-ωPBE-D3(BJ)": 61.0, "ωB97M-V in C-PCM": 47.9}, {"member": "SiF₃–NHSiH₃", "ωB97M-V": 38.0, "PBE0-D3(BJ)": 37.5, "r²SCAN-D4": 33.0, "LC-ωPBE-D3(BJ)": 42.4, "ωB97M-V in C-PCM": 36.3}], "agreement": {"margin": 4.0, "all methods": {"on_each_member's_sign": {"agree": 2, "disagree": 0}, "on_each_pair's_order": {"agree": 1, "disagree": 0}}, "PBE0-D3(BJ) against ωB97M-V": {"on_each_member's_sign": {"agree": 2, "disagree": 0}, "on_each_pair's_order": {"agree": 1, "disagree": 0}, "mean_difference": 0.05, "mean_absolute_difference_as_percent_of_the_mean_size": 1.2, "mean_absolute_difference_in_changes_between_members_as_percent_of_their_mean_size": 7.9}, "r²SCAN-D4 against ωB97M-V": {"on_each_member's_sign": {"agree": 2, "disagree": 0}, "on_each_pair's_order": {"agree": 1, "disagree": 0}, "mean_difference": -6.1, "mean_absolute_difference_as_percent_of_the_mean_size": 13.6, "mean_absolute_difference_in_changes_between_members_as_percent_of_their_mean_size": 15.8}, "LC-ωPBE-D3(BJ) against ωB97M-V": {"on_each_member's_sign": {"agree": 2, "disagree": 0}, "on_each_pair's_order": {"agree": 1, "disagree": 0}, "mean_difference": 6.75, "mean_absolute_difference_as_percent_of_the_mean_size": 15.0, "mean_absolute_difference_in_changes_between_members_as_percent_of_their_mean_size": 33.8}, "ωB97M-V in C-PCM against ωB97M-V": {"on_each_member's_sign": {"agree": 2, "disagree": 0}, "on_each_pair's_order": {"agree": 1, "disagree": 0}, "mean_difference": -2.85, "mean_absolute_difference_as_percent_of_the_mean_size": 6.3, "mean_absolute_difference_in_changes_between_members_as_percent_of_their_mean_size": 16.5}}}]}